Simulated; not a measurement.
{"formula": "Ba2Cu2GaF12", "space_group": "P-1", "property": "phonon spectrum", "method": {"name": "harmonic phonons by finite displacements in r²SCAN", "program": "The DFT code for the forces and phonopy 4.13 for the interpolation, with our own scripts for the force constants and sums", "known_error": "In our tests of r²SCAN on magnetic insulators, mostly with a U, the highest optical frequency at Γ, without any longitudinal shift, was typically 1% from the measured one and at worst 35% (17 crystals), and the entropy, which lacks the spins' part, up to 22% too low (4)."}, "notes": ["The force constants are from frozen waves at 8 distinct wavevectors, on a superlattice that is at least 10 Å across.", "The sums over the modes are given whether or not the crystal survives to each temperature, and leave out anharmonicity, thermal expansion and the spins' part.", "An instability between the calculated wavevectors could be missed, as could a weak one to a uniform strain.", "The Debye temperature is that of a Debye spectrum with the same mean frequency, and can lie far from the usual one, which rests on the sound waves.", "The dispersion's lines are in the reciprocal axes of the conventional cell, and run from Γ up to the wave that doubles the primitive cell. A point with * is interpolated, which is least sure for the lowest branches, and can make a real mode imaginary. Without the LO–TO splitting, its longitudinal modes may be too low at ζ = 0, and any interpolated point is less sure.", "Wavevectors q are in the reciprocal axes of the conventional cell.", "The remaining notes are on the crystal's structure and ground state.", "r²SCAN can choose the wrong magnetic order, or give one to a crystal that really has none."], "caution": "Some of these results are doubtful; see the notes after them.", "values": {"has_imaginary_modes": false, "highest_frequency_cm-1": 585, "optical_frequencies_at_gamma_cm-1": [77, 83, 86, 88, 93, 108, 110, 131, 134, 140, 146, 157, 157, 170, 171, 173, 189, 197, 199, 213, 213, 219, 230, 245, 248, 258, 267, 270, 283, 283, 298, 304, 318, 329, 342, 350, 370, 388, 412, 420, 441, 459, 480, 484, 520, 529, 530, 569], "frequencies_at_zone_boundary_cm-1": {"q = (0, 0, 1/2)": [52, 59, 63, 73, 73, 86, 96, 104, 108, 114, 115, 120, 135, 138, 151, 161, 170, 171, 177, 182, 196, 204, 206, 214, 222, 230, 244, 248, 259, 266, 269, 288, 293, 303, 305, 309, 338, 350, 353, 358, 388, 399, 416, 446, 454, 469, 486, 529, 530, 547, 566], "q = (0, 1/2, 0)": [52, 59, 60, 68, 77, 92, 93, 105, 110, 112, 116, 131, 132, 134, 151, 151, 165, 169, 181, 185, 196, 203, 209, 210, 222, 239, 239, 252, 259, 266, 267, 288, 289, 301, 302, 318, 340, 346, 354, 354, 388, 404, 405, 449, 454, 470, 483, 520, 529, 561, 569], "q = (1/2, 1/2, 1/2)": [55, 60, 76, 77, 81, 93, 93, 106, 110, 116, 130, 130, 140, 145, 147, 147, 164, 177, 178, 181, 203, 211, 216, 228, 232, 233, 238, 249, 254, 263, 272, 272, 276, 298, 307, 311, 332, 341, 368, 372, 393, 394, 418, 442, 456, 472, 478, 517, 543, 546, 558], "q = (1/2, 0, 1/2)": [55, 64, 69, 81, 82, 92, 98, 98, 108, 110, 124, 132, 143, 150, 154, 158, 165, 172, 178, 188, 199, 201, 204, 209, 227, 241, 243, 248, 252, 271, 280, 292, 296, 298, 304, 312, 314, 338, 363, 364, 399, 417, 424, 447, 455, 462, 474, 522, 524, 539, 560], "q = (0, 1/2, 1/2)": [57, 58, 63, 64, 75, 81, 105, 105, 108, 116, 124, 126, 130, 138, 154, 158, 160, 169, 171, 182, 189, 200, 218, 229, 234, 236, 243, 249, 256, 259, 273, 279, 285, 300, 303, 313, 321, 341, 349, 375, 386, 409, 423, 444, 448, 460, 481, 516, 527, 565, 585], "q = (1/2, 1/2, 0)": [58, 59, 69, 78, 84, 93, 100, 101, 105, 109, 125, 129, 141, 152, 160, 161, 167, 172, 180, 189, 190, 199, 203, 213, 227, 238, 240, 250, 255, 271, 282, 284, 296, 298, 301, 318, 321, 338, 363, 364, 396, 399, 420, 441, 461, 463, 472, 524, 532, 548, 559], "q = (1/2, 0, 0)": [64, 71, 75, 79, 80, 91, 103, 110, 110, 119, 126, 127, 134, 142, 145, 149, 161, 175, 177, 179, 199, 206, 213, 229, 231, 239, 240, 253, 259, 262, 270, 270, 287, 301, 304, 312, 321, 342, 368, 375, 392, 414, 419, 448, 450, 473, 480, 525, 526, 534, 557]}, "dispersion_cm-1": {"(ζ, 0, 0)": {"ζ = 0": [0, 0, 0, 77, 83, 86, 88, 93, 108, 110, 131, 134, 140, 146, 157, 157, 170, 171, 173, 189, 197, 199, 213, 213, 219, 230, 245, 248, 258, 267, 270, 283, 283, 298, 304, 319, 329, 342, 350, 370, 388, 412, 420, 441, 459, 480, 484, 520, 529, 530, 569], "ζ = 1/4*": [40, 43, 63, 73, 85, 87, 90, 99, 114, 115, 129, 133, 138, 143, 150, 152, 164, 174, 180, 185, 195, 201, 210, 220, 229, 235, 246, 250, 261, 263, 269, 278, 283, 298, 307, 311, 331, 346, 353, 372, 397, 409, 414, 446, 458, 478, 479, 522, 528, 533, 563], "ζ = 1/2": [64, 71, 75, 79, 80, 91, 103, 110, 110, 119, 126, 127, 134, 142, 145, 149, 161, 175, 177, 179, 199, 206, 213, 229, 231, 239, 240, 253, 259, 262, 270, 270, 287, 301, 304, 312, 321, 342, 368, 375, 392, 414, 419, 448, 450, 473, 480, 525, 526, 534, 557]}, "(0, ζ, 0)": {"ζ = 0": [0, 0, 0, 77, 83, 86, 88, 93, 108, 110, 131, 134, 140, 146, 157, 157, 170, 171, 173, 189, 197, 199, 213, 213, 219, 230, 245, 248, 258, 267, 270, 283, 283, 298, 304, 319, 329, 342, 350, 370, 388, 412, 420, 441, 459, 480, 484, 520, 529, 530, 569], "ζ = 1/4*": [32, 34, 61, 72, 80, 81, 92, 94, 109, 111, 129, 134, 135, 139, 149, 159, 167, 172, 175, 187, 193, 200, 210, 217, 222, 229, 246, 254, 260, 264, 270, 279, 288, 300, 303, 316, 340, 342, 350, 360, 397, 402, 412, 444, 465, 467, 482, 523, 526, 548, 569], "ζ = 1/2": [52, 59, 60, 68, 77, 92, 93, 105, 110, 112, 116, 131, 132, 134, 151, 151, 165, 169, 181, 185, 196, 203, 209, 210, 222, 239, 239, 252, 259, 266, 267, 288, 289, 301, 302, 318, 340, 346, 354, 354, 388, 404, 405, 449, 454, 470, 483, 520, 529, 561, 569]}, "(0, 0, ζ)": {"ζ = 0": [0, 0, 0, 77, 83, 86, 88, 93, 108, 110, 131, 134, 140, 146, 157, 157, 170, 171, 173, 189, 197, 199, 213, 213, 219, 230, 245, 248, 258, 267, 270, 283, 283, 298, 304, 319, 329, 342, 350, 370, 388, 412, 420, 441, 459, 480, 484, 520, 529, 530, 569], "ζ = 1/4*": [32, 35, 50, 75, 79, 87, 92, 96, 107, 114, 124, 130, 140, 140, 151, 161, 169, 171, 176, 190, 191, 200, 207, 215, 221, 230, 245, 253, 259, 266, 271, 279, 290, 302, 302, 314, 338, 344, 350, 362, 394, 403, 417, 441, 465, 469, 483, 525, 529, 540, 568], "ζ = 1/2": [52, 59, 63, 73, 73, 86, 96, 104, 108, 114, 115, 120, 135, 138, 151, 161, 170, 171, 177, 182, 196, 204, 206, 214, 222, 230, 244, 248, 259, 266, 269, 288, 293, 303, 305, 309, 338, 350, 353, 358, 388, 399, 416, 446, 454, 469, 486, 529, 530, 547, 566]}}, "density_of_states": {"bin_width_cm-1": 40, "percent_of_modes": [1, 8, 12, 11, 11, 9, 11, 9, 5, 4, 4, 7, 2, 5, 2]}, "mean_frequency_cm-1": 256, "mean_frequency_by_element_cm-1": {"Ba": 88, "Cu": 251, "Ga": 252, "F": 285}, "debye_temperature_of_the_mean_frequency_K": 491, "widest_gap_cm-1": 30, "branch_groups": [{"branches": 43, "range_cm-1": [0, 424], "kinetic_energy_percent": {"F": 68, "Ba": 14, "Cu": 12}}, {"branches": 4, "range_cm-1": [440, 486], "kinetic_energy_percent": {"F": 93}}, {"branches": 4, "range_cm-1": [516, 585], "kinetic_energy_percent": {"F": 75, "Cu": 18}}], "zero_point_energy_meV_per_atom": 47.6, "vibrational_free_energy_meV_per_atom": {"50 K": 47, "100 K": 45, "200 K": 31, "298 K": 9, "600 K": -100, "1000 K": -303}, "vibrational_entropy_J_per_K_mol_atoms": {"50 K": 2.3, "100 K": 7.6, "200 K": 18.0, "298 K": 26.0, "600 K": 42.1, "1000 K": 54.5}, "isochoric_heat_capacity_J_per_K_mol_atoms": {"50 K": 4.7, "100 K": 11.2, "200 K": 18.5, "298 K": 21.5, "600 K": 24.0, "1000 K": 24.6}, "isochoric_specific_heat_at_298_K_J_per_g_K": 0.522, "mean_on_site_force_constant_N_per_m": {"Ba": 74, "Cu": 315, "Ga": 348, "F": 111}, "rms_displacement_along_one_axis_at_298_K_Å": {"Ba": 0.101, "Cu": 0.084, "Ga": 0.082, "F": 0.112}, "rms_displacement_along_one_axis_at_0_K_Å": {"Ba": 0.04, "Cu": 0.04, "Ga": 0.038, "F": 0.064}, "rms_displacement_by_axis_at_298_K_Å": {"Ba": {"a": 0.111, "b": 0.092, "c": 0.1}, "Cu": {"a": 0.089, "b": 0.082, "c": 0.082}, "Ga": {"a": 0.078, "b": 0.082, "c": 0.084}, "F": {"a": 0.116, "b": 0.111, "c": 0.11}}}, "structure": {"cell": {"a": 5.27, "b": 6.861, "c": 7.363, "alpha": 64.51, "beta": 70.33, "gamma": 73.81}, "sites": [["Ba", "2i", 0.2064, 0.2944, 0.2664], ["Cu", "2i", 0.4441, 0.7251, 0.3316], ["Ga", "1a", 0, 0, 0], ["F", "2i", 0.0422, 0.7208, 1.0042], ["F", "2i", 0.0947, 0.8893, 0.2606], ["F", "2i", 0.2556, 0.4681, 0.5407], ["F", "2i", 0.3271, 0.847, 0.5347], ["F", "2i", 0.3734, 1.0173, 0.8513], ["F", "2i", 0.4696, 0.4041, 0.8611]], "relaxed_in": "r²SCAN", "starting_structure": "a guess, made by putting other elements into another crystal's structure, and relaxing or resizing it with learned potentials"}, "ground_state": {"method": "r²SCAN", "program": "dft", "energy_above_hull_meV_per_atom": 0, "magnetic_order": "antiferromagnetic", "kind_of_order_is_decided_in_this_method": false}, "notes_on_the_results": {"notes": ["With so small a gap the electrons are smeared by 0.15 eV, as a metal's are, which can put some of them across it.", "The band gap in r²SCAN is too small for Born charges, so the LO–TO splitting is left out near Γ, and the top of each band of modes may be too low. So may the highest frequency, and any gap between the bands may be too wide or not be real.", "The zone's boundary is listed only where a wave doubles the cell. The softest mode there has 58% of its kinetic energy on Ba, 24% on F and 10% on Ga, and moves the atoms mostly along a. Ba moves furthest.", "The forces are those of its calculated antiferromagnetic order at 0 K.", "The remaining notes are on the crystal's structure and ground state.", "The magnetic order is undecided, since the lowest states are too close to rank with confidence.", "Without a U, the gap in r²SCAN of a compound with moments on an open d shell can be several times too narrow."]}, "run_times": {"this_property": ["r²SCAN single point, 244 runs (spin-polarised): from 66 s (34 atoms, 128 k-points) to 17 min (68 atoms, 64 k-points) on 16 vCPUs, summing to 18 h.", "phonopy, phonon spectrum and thermal properties from given force constants (17 atoms): 3 s on 4 vCPUs (Intel Xeon).", "phonopy, phonon density of states from given force constants (17 atoms): 2 s on 4 vCPUs (Intel Xeon).", "phonopy, phonon dispersion from given force constants (17 atoms): 2 s on 4 vCPUs (Intel Xeon).", "Together these used 290 vCPU-hours."]}}